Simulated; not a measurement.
{"material": "amorphous Ge₃₈As₁₅S₄₇", "family": "chalcogenide glasses", "design": {"Ge": 38, "As": 15, "Sb": 0, "Si": 0, "Ga": 0, "chalcogens": {"S": 100}}, "nominal_atomic_percent": {"Ge": 38, "As": 15, "S": 47.0}, "method": "One small cell of this glass, which a learned potential quenched from the melt. r²SCAN-D3 in the DFT code relaxed the atoms without spin, in a cell whose volume the potential had set, and HSE06 was run on the result. A gap lies between a cell's highest filled and lowest empty levels at Γ. The gap without tail states leaves about four orbitals per hundred atoms out of each band. The formation energy is from the elements' crystals, with no correction. The quench is many orders of magnitude faster than any real melt's, and the glass has no hydrogen or pores, so a deposited film may be denser or lighter. This composition may crystallise or unmix when it is really melted. In tests r²SCAN-D3 lowered the potential's resting cells by 20 to 75 meV/atom, so the potential's structures are approximate.", "check_against_measurements": "None of these values has been checked against measurements.", "atoms_in_the_cell": {"As": 12, "Ge": 30, "S": 37}, "shows_crystalline_order": false, "formation_energy_ev_per_atom": -0.141, "r2scan_gap_ev": 0.713, "r2scan_gap_without_tail_states_ev": 1.481, "hse06_gap_ev": 1.126, "hse06_gap_without_tail_states_ev": 1.943, "relaxation": {"converged": true, "steps": 8, "energy_change_ev": -1.558, "largest_force_left_ev_per_angstrom": 0.056}, "structure_from_the_learned_potential": {"cubic_cell_side_angstrom": 12.633, "positions_angstrom": {"As": [[2.786, 6.382, 10.911], [0.753, 7.609, 10.224], [5.849, 7.39, 6.288], [2.076, 7.308, 1.455], [2.143, 10.628, 2.975], [1.147, 7.983, 7.785], [8.914, 2.091, 7.579], [1.312, 8.387, 3.638], [7.651, 8.826, 7.135], [4.146, 9.141, 5.981], [6.964, 5.336, 0.528], [7.933, 10.692, 5.545]], "Ge": [[3.485, 5.244, 1.921], [11.495, 10.159, 5.347], [7.833, 0.939, 9.594], [1.799, 2.171, 7.119], [7.825, 4.897, 10.877], [4.416, 10.21, 3.757], [4.232, 3.56, 9.04], [0.568, 10.426, 7.985], [11.783, 4.399, 6.398], [7.521, 3.302, 2.018], [11.604, 7.88, 6.516], [10.649, 3.547, 8.587], [1.312, 9.714, 11.399], [6.617, 10.22, 8.955], [12.575, 0.615, 12.58], [6.615, 3.189, 9.605], [0.756, 3.895, 10.527], [0.383, 2.475, 3.651], [4.689, 8.195, 11.342], [4.487, 2.107, 12.24], [1.82, 3.348, 1.691], [8.612, 8.334, 10.907], [7.199, 12.397, 2.386], [6.051, 7.187, 3.846], [3.85, 11.53, 10.604], [1.018, 11.72, 4.909], [10.146, 1.311, 1.859], [8.639, 9.475, 3.494], [9.615, 7.238, 7.941], [11.682, 7.721, 12.396]], "S": [[3.155, 1.568, 1.425], [2.267, 11.333, 6.761], [12.172, 2.17, 9.474], [11.521, 6.214, 5.017], [2.813, 7.517, 5.071], [7.464, 10.251, 11.051], [12.245, 0.616, 2.461], [7.202, 6.877, 9.873], [8.261, 7.249, 3.502], [4.086, 2.584, 7.063], [4.837, 4.632, 0.04], [7.002, 1.322, 0.756], [10.054, 4.739, 10.467], [0.156, 3.076, 0.086], [10.83, 9.71, 3.242], [6.36, 12.337, 8.279], [7.886, 10.44, 1.589], [10.28, 8.798, 9.506], [9.456, 7.583, 0.193], [8.93, 0.532, 3.573], [5.083, 5.161, 3.548], [9.901, 11.328, 6.452], [7.472, 3.808, 7.56], [11.223, 2.662, 5.058], [1.975, 1.313, 4.777], [10.237, 0.473, 12.459], [3.625, 5.773, 8.9], [5.158, 8.615, 2.369], [2.745, 2.477, 10.402], [1.359, 4.401, 6.566], [5.407, 12.245, 3.734], [9.823, 3.476, 1.701], [3.331, 9.985, 12.408], [4.439, 9.473, 9.3], [12.312, 9.871, 0.252], [0.071, 6.282, 1.212], [1.469, 11.452, 10.007]]}}, "structure_relaxed_by_dft": {"cubic_cell_side_angstrom": 12.633, "positions_angstrom": {"As": [[2.934, 6.461, 11.039], [0.873, 7.689, 10.409], [5.745, 7.44, 6.228], [2.109, 7.412, 1.452], [2.046, 10.634, 2.946], [1.187, 8.006, 7.862], [8.828, 2.122, 7.356], [1.329, 8.407, 3.662], [7.68, 8.795, 6.971], [4.25, 9.386, 6.064], [7.057, 5.037, 0.571], [7.878, 10.793, 5.536]], "Ge": [[3.463, 5.337, 1.849], [11.518, 10.172, 5.486], [7.933, 0.867, 9.513], [1.819, 2.015, 7.247], [7.731, 4.758, 10.787], [4.329, 10.234, 3.698], [4.215, 3.63, 9.052], [0.476, 10.485, 7.941], [11.878, 4.416, 6.515], [7.294, 3.0, 2.101], [11.648, 7.872, 6.618], [10.517, 3.425, 8.535], [1.314, 9.84, 11.441], [6.682, 10.165, 8.9], [0.068, 0.663, 0.108], [6.612, 3.089, 9.357], [0.677, 3.925, 10.469], [0.487, 2.449, 3.681], [4.762, 8.326, 11.5], [4.523, 2.304, 12.186], [1.875, 3.336, 1.714], [8.692, 8.246, 10.877], [7.203, 12.224, 2.199], [6.015, 7.187, 3.813], [3.857, 11.549, 10.321], [1.048, 11.675, 4.942], [10.06, 1.341, 1.82], [8.643, 9.446, 3.533], [9.563, 7.13, 7.895], [11.85, 7.727, 12.386]], "S": [[3.287, 1.648, 1.401], [2.25, 11.348, 6.795], [12.094, 2.17, 9.507], [11.732, 6.204, 5.113], [2.606, 7.893, 5.508], [7.61, 10.226, 10.967], [12.159, 0.704, 2.536], [7.129, 6.878, 10.04], [8.235, 7.203, 3.451], [4.089, 2.61, 7.105], [4.827, 4.781, 0.011], [6.982, 1.022, 0.545], [9.968, 4.767, 10.319], [0.217, 3.166, 0.161], [10.842, 9.65, 3.384], [6.327, 12.238, 8.234], [7.863, 10.21, 1.553], [10.295, 8.668, 9.446], [9.641, 7.396, 0.09], [8.817, 0.441, 3.48], [4.87, 5.215, 3.596], [9.854, 11.361, 6.433], [7.374, 3.874, 7.353], [11.35, 2.769, 5.015], [2.001, 1.197, 4.768], [10.377, 0.461, 12.475], [3.747, 5.87, 9.013], [4.999, 8.559, 2.347], [2.732, 2.611, 10.45], [1.414, 4.297, 6.864], [5.398, 12.201, 3.551], [9.606, 3.465, 1.767], [3.34, 10.213, 12.353], [4.521, 9.382, 9.313], [12.239, 9.925, 0.218], [0.063, 6.376, 1.341], [1.401, 11.508, 9.95]]}}, "run_times": ["a learned potential's quench at 0.5 K/ps in LAMMPS, 4 melts to a run, 4 runs (400 atoms): 5,327 to 8,624 s each on 4 vCPUs (AMD EPYC, Intel Xeon).", "a learned potential's quench of 6 small cells in LAMMPS (79 atoms): 218 s on 4 vCPUs (AMD EPYC).", "r²SCAN-D3 relaxation, 6 runs (79 to 81 atoms): 66 to 331 s each on 16 vCPUs (AMD EPYC, Intel Xeon).", "r²SCAN-D3 single point, 6 runs (79 to 81 atoms): 7 to 19 s each on 16 vCPUs (AMD EPYC, Intel Xeon).", "HSE06 single point, 6 runs (79 to 81 atoms): 19 to 56 s each on 16 vCPUs (AMD EPYC, Intel Xeon)."]}